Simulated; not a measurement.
{"material": "C2/m Ga₄GeO₈(001) on Imma Zn₂SnO₄(001) [spinel (100)]", "family": "junctions of semiconductors and insulators", "design": {"substrate": "Zn2SnO4", "film": "Ga4GeO8", "fit": 1}, "method": "One abrupt interface between two stoichiometric slabs in vacuum, at 0 K, with the film strained to the substrate. Indices are on the axes of each space group's standard setting. Each crystal was relaxed beforehand in r²SCAN+rVV10 in VASP. The learned potential PET-MAD ranked its faces and endings, and with D3 chose the arrangement, and but for magnetic metals and some other magnets set the film's thinning and inner displacements and each slab's far face, which DFT holds as they are. r²SCAN+rVV10 in our DFT code (PAW, 480 eV, dipole correction) relaxed up to 6 Å on each side of the interface, and the same atoms of each slab alone, for up to three pairs of endings. The values are those of the pair with the highest work of separation less the cost of its two cuts, which is the potential's less what the bare slabs gain in DFT. That pair's bare substrate is then looked up in a table, made once beforehand, of the slabs that this library's calculations relaxed for the same cut of that face. The lowest in the same cell and on the same k-mesh is taken, unless one on another mesh, or in a smaller cell that tiles this one, is clearly lower. Any with more paired anions is passed over. The table's slab is run as it stands, in this cell and on this k-mesh, and here it's 0.09 J/m² lower than the search's own. So the work of separation, the substrate's bare levels and the dipole are that slab's. The bare film is the search's own, and may not be its lowest. The field that carries the joined cell's band edges to the interface is still fitted with the search's own slab. Band edges are those of the unstrained bulk crystals in HSE06, plus any spin–orbit shift, lined up by the atoms' potentials in each slab's middle, and followed to the interface along any field there. The spin–orbit shifts of Zn₂SnO₄ and Ga₄GeO₈ are from r²SCAN in VASP.", "check_against_measurements": {"summary": "The valence offsets were compared with published measurements on 103 pairs, whatever face was measured, and the conduction offsets on 40, many of them derived from measured gaps. They were 0.91 and 0.93 eV off (root mean square). Half of the valence offsets were within 0.38 eV, but 19 missed by over 1 eV, and the worst by 3.9 eV. Sorted afterwards, those with a face that is said to be made neutral by a partly filled plane, or with a warning of a field, did no better than predicting no change, and those with a gap of over 6 eV were about 1.2 eV off. The work and the dipole are unchecked. About a fifth of the library was added after this comparison: most of its magnets, ordered alloys and semimetals, every crystal of over 24 atoms, and those with Pr, Nd or a noble gas.", "properties": {"valence offset": {"bar": "missed, with a mean error in a change of 0.92 eV, against a bar of 0.35 and 1.76 for predicting no change", "least_change_taken_as_resolved": "0.95 eV"}, "conduction offset": {"bar": "missed, with a mean error in a change of 0.70 eV, against a bar of 0.35 and 1.42 for predicting no change", "least_change_taken_as_resolved": "0.95 eV"}}}, "known_limit": "Our DFT code often warns that a k-mesh, which is shifted off Γ, lacks the crystal's symmetry. For 107 bulk crystals with that warning, the HSE06 gaps were within 0.1 eV of VASP's. Its effect on the slabs is untested.", "warnings": ["Zn₂SnO₄ is a small ordered cell, which stands for a crystal whose mixed atoms are usually disordered. Its gap and band edges may differ from a random one's by a few tenths of an eV.", "Nothing tests how far the two crystals would react in time, or whether this interface could be grown. Other faces, endings or oxygen contents can give very different values."], "caution": "Some of these results are doubtful; see the notes after them.", "substrate": {"formula": "Zn2SnO4", "space_group": "Imma", "lattice_lengths_A": [5.984, 6.236, 8.66], "face": "(001)", "cells_in_the_ending": 1, "outer_planes_before_relaxing": "Zn, Zn₂O₄ at 0.9 Å, Zn at 1.9 Å", "on_the_relaxed_bare_face": "each element's outermost atom lies at a depth of 0.0 Å for O, 0.3 Å for Zn and 2.9 Å for Sn", "hse06_gap_eV": 2.82, "r2scan_rvv10_gap_without_spin_orbit_coupling_eV": 1.53, "spin_orbit_coupling_included": true, "bare_ionisation_energy_eV": 6.51, "bare_electron_affinity_eV": 3.7}, "film": {"formula": "Ga4GeO8", "space_group": "C2/m", "lattice_lengths_A": [12.183, 3.007, 9.402], "face": "(001)", "cells_in_the_ending": 1, "outer_planes_before_relaxing": "O, Ga at 0.8 Å, GaO at 1.3 Å, O at 1.9 Å", "on_the_relaxed_bare_face": "each element's outermost atom lies at a depth of 0.0 Å for O, 0.9 Å for Ga and 3.5 Å for Ge", "note": "The lattice lengths are the unstrained crystal's, and the bare levels the strained film's.", "hse06_gap_eV": 4.25, "r2scan_rvv10_gap_without_spin_orbit_coupling_eV": 3.02, "spin_orbit_coupling_included": true, "bare_ionisation_energy_eV": 9.03, "bare_electron_affinity_eV": 4.79}, "fit": "4 cells of Ga₄GeO₈(001) on 2 of Zn₂SnO₄(001), with [010] along [100], in 74.6 Å² and 324 atoms; the film is strained by +2.4% and −0.5% in the plane and −0.6% along its normal", "values": {"valence_offset_eV": -0.46, "conduction_offset_eV": 0.97, "work_of_separation_J_per_m2": 1.49, "shortest_distance_across_A": 1.93, "interface_dipole_eV": 2.06, "alignment": "straddling (type I), with the lower conduction edge in Zn₂SnO₄ and the higher valence edge in Zn₂SnO₄"}, "standard_errors": {}, "definitions": {"valence_offset_eV": "The film's valence edge less the substrate's.", "conduction_offset_eV": "The film's conduction edge less the substrate's.", "work_of_separation_J_per_m2": "The energy to part the interface into two relaxed slabs, with the film still strained.", "shortest_distance_across_A": "The shortest distance between an atom of the substrate and one of the film.", "interface_dipole_eV": "How far joining raises the film's levels against the substrate's, from where a common vacuum level puts them."}, "search": ["the learned potential PET-MAD, with D3's dispersion, relaxed 32 placings of 2 pairs of endings, and has a work of separation of 1.53 J/m² for this one, against its own bare slabs", "Zn₂SnO₄ ends, before relaxing and in one cell of its face, in Zn, Zn₂O₄ at 0.9 Å, Zn at 1.9 Å", "Ga₄GeO₈ ends, before relaxing and in one cell of its face, in O, Ga at 0.8 Å, GaO at 1.3 Å, O at 1.9 Å", "Zn₂SnO₄'s indices are on its ordered cell's axes, and its (001) is the (100) face of its parent spinel"], "other_endings": ["with Zn₂SnO₄ ending in Sn₂O₄, Zn at 1.2 Å, Zn₂O₄ at 2.2 Å, the search's own cells rank 0.27 J/m² behind in the same DFT, and that pair was taken no further"], "bonding": "shortest distance across 1.93 Å (O–Zn, the film's atom first); contacts within 1.17 times their covalent radii and 0.7 Å of both atoms' shortest: O–Zn 5.4 per nm² at 1.93–1.95 Å, Ga–O 5.4 per nm² at 2.05–2.08 Å", "structure": {"cell_A": [[5.984, 0.0, 0.0], [0.0, 12.472, 0.0], [0.0, 0.0, 61.44]], "symbols": "O O Sn Sn O O Zn O O Zn Zn O O Zn O O Sn Sn O O Zn O O Zn Zn O O Zn O O Sn Sn O O Zn O O Zn Zn O O Zn O O Sn Sn O O Zn O O Zn Zn O O Zn O O Sn Sn O O Zn O O Zn Zn O O Zn O O Sn Sn O O Zn O O Zn Zn O O Zn O O Sn Sn O O Zn O O Zn Zn O O Zn O O Sn Sn O O Zn O O Zn Zn O O Zn O O Sn Sn O O Zn O O Zn Zn O O Zn O O Sn Sn O O Zn O O Zn Zn O O Zn O O Sn Sn O O Zn O O Zn Zn O O Zn O O Sn Sn O O Zn O O Zn Zn O O Zn O Ga O Ga O O Ge O O Ga O Ga O O Ga O Ga O O Ge O O Ga O Ga O O Ga O Ga O O Ge O O Ga O Ga O O Ga O Ga O O Ge O O Ga O Ga O O Ga O Ga O O Ge O O Ga O Ga O O Ga O Ga O O Ge O O Ga O Ga O O Ga O Ga O O Ge O O Ga O Ga O O Ga O Ga O O Ge O O Ga O Ga O O Ga O Ga O O Ge O O Ga O Ga O O Ga O Ga O O Ge O O Ga O Ga O O Ga O Ga O O Ge O O Ga O Ga O O Ga O Ga O O Ge O O Ga O Ga O", "substrate_atoms": 168, "positions_from_the_learned_potential_A": [[4.64, 4.68, 6.86], [1.34, 4.68, 6.87], [5.98, 12.47, 7.07], [5.98, 3.12, 7.07], [1.32, 1.56, 6.93], [4.66, 1.56, 6.93], [2.99, 4.67, 8.04], [5.98, 0.1, 9.08], [5.98, 3.01, 9.08], [1.52, 1.56, 9.07], [4.45, 1.56, 9.07], [2.99, 3.03, 9.2], [2.99, 0.08, 9.2], [5.98, 4.68, 10.11], [1.6, 1.56, 11.24], [4.38, 1.56, 11.24], [2.99, 3.12, 11.25], [2.99, 12.47, 11.25], [4.38, 4.68, 11.29], [1.6, 4.68, 11.29], [0.0, 1.56, 12.47], [2.99, 3.22, 13.29], [2.99, 6.13, 13.29], [4.49, 4.68, 13.41], [1.5, 4.68, 13.41], [0.0, 6.13, 13.54], [0.0, 3.22, 13.54], [2.99, 1.56, 14.36], [4.59, 4.68, 15.57], [1.4, 4.68, 15.57], [0.0, 0.0, 15.58], [0.0, 3.12, 15.58], [1.4, 1.56, 15.58], [4.59, 1.56, 15.58], [2.99, 4.68, 16.8], [0.0, 0.11, 17.62], [0.0, 3.01, 17.62], [1.5, 1.56, 17.74], [4.49, 1.56, 17.74], [2.99, 3.01, 17.87], [2.99, 0.11, 17.87], [0.0, 4.68, 18.69], [1.59, 1.56, 19.9], [4.39, 1.56, 19.9], [2.99, 3.12, 19.91], [2.99, 0.0, 19.91], [4.39, 4.68, 19.91], [1.59, 4.68, 19.91], [0.0, 1.56, 21.13], [2.99, 3.22, 21.95], [2.99, 6.13, 21.95], [4.49, 4.68, 22.07], [1.5, 4.68, 22.07], [0.0, 6.13, 22.2], [0.0, 3.22, 22.2], [2.99, 1.56, 23.02], [4.59, 4.68, 24.23], [1.4, 4.68, 24.23], [0.0, 0.0, 24.24], [0.0, 3.12, 24.24], [1.4, 1.56, 24.24], [4.59, 1.56, 24.24], [2.99, 4.68, 25.46], [5.98, 0.11, 26.27], [0.01, 3.0, 26.28], [1.48, 1.56, 26.42], [4.51, 1.55, 26.42], [3.0, 2.99, 26.5], [2.99, 0.12, 26.5], [0.04, 4.68, 27.31], [1.6, 1.56, 28.64], [4.39, 1.53, 28.65], [3.01, 3.13, 28.52], [2.97, 12.46, 28.54], [4.44, 4.68, 28.51], [1.61, 4.7, 28.53], [5.94, 1.51, 30.13], [3.06, 3.36, 30.52], [3.09, 6.03, 30.58], [4.69, 4.63, 30.64], [1.5, 4.73, 30.71], [0.04, 6.06, 31.24], [0.12, 3.29, 30.93], [2.78, 1.6, 31.18], [4.64, 10.91, 6.86], [1.34, 10.91, 6.87], [5.98, 6.23, 7.07], [5.98, 9.36, 7.07], [1.32, 7.79, 6.93], [4.66, 7.79, 6.93], [2.99, 10.91, 8.04], [5.98, 6.34, 9.08], [5.98, 9.25, 9.08], [1.52, 7.79, 9.07], [4.45, 7.79, 9.07], [2.99, 9.27, 9.2], [2.99, 6.32, 9.2], [5.98, 10.91, 10.11], [1.6, 7.79, 11.24], [4.38, 7.79, 11.24], [2.99, 9.35, 11.25], [2.99, 6.24, 11.25], [4.38, 10.91, 11.29], [1.6, 10.91, 11.29], [0.0, 7.79, 12.47], [2.99, 9.46, 13.29], [2.99, 12.37, 13.29], [4.49, 10.91, 13.41], [1.5, 10.91, 13.41], [0.0, 12.37, 13.54], [0.0, 9.46, 13.54], [2.99, 7.79, 14.36], [4.59, 10.91, 15.57], [1.4, 10.91, 15.57], [0.0, 6.24, 15.58], [0.0, 9.35, 15.58], [1.4, 7.79, 15.58], [4.59, 7.79, 15.58], [2.99, 10.91, 16.8], [0.0, 6.34, 17.62], [0.0, 9.25, 17.62], [1.5, 7.79, 17.74], [4.49, 7.79, 17.74], [2.99, 9.25, 17.87], [2.99, 6.34, 17.87], [0.0, 10.91, 18.69], [1.59, 7.79, 19.9], [4.39, 7.79, 19.9], [2.99, 9.35, 19.91], [2.99, 6.24, 19.91], [4.39, 10.91, 19.91], [1.59, 10.91, 19.91], [0.0, 7.79, 21.13], [2.99, 9.46, 21.95], [2.99, 12.37, 21.95], [4.49, 10.91, 22.07], [1.5, 10.91, 22.07], [0.0, 12.37, 22.2], [0.0, 9.46, 22.2], [2.99, 7.79, 23.02], [4.59, 10.91, 24.23], [1.4, 10.91, 24.23], [0.0, 6.24, 24.24], [0.0, 9.35, 24.24], [1.4, 7.79, 24.24], [4.59, 7.79, 24.24], [2.99, 10.91, 25.46], [0.0, 6.35, 26.27], [5.98, 9.24, 26.28], [1.48, 7.78, 26.42], [4.5, 7.79, 26.42], [2.98, 9.23, 26.5], [3.0, 6.36, 26.5], [5.95, 10.91, 27.31], [1.59, 7.77, 28.65], [4.39, 7.8, 28.64], [2.98, 9.37, 28.52], [3.02, 6.23, 28.54], [4.38, 10.93, 28.53], [1.55, 10.92, 28.51], [0.05, 7.75, 30.13], [2.93, 9.6, 30.52], [2.9, 12.26, 30.58], [4.49, 10.97, 30.71], [1.3, 10.86, 30.64], [5.95, 12.3, 31.23], [5.87, 9.52, 30.93], [3.21, 7.84, 31.18], [3.74, 2.8, 54.58], [3.74, 4.31, 53.58], [3.74, 6.29, 53.88], [2.25, 7.46, 53.7], [2.25, 4.19, 52.51], [3.74, 1.9, 51.86], [2.24, 2.9, 51.11], [3.74, 3.94, 50.48], [2.25, 2.04, 49.47], [3.74, 4.89, 48.95], [2.25, 5.93, 48.78], [3.74, 1.62, 48.35], [3.74, 3.6, 47.58], [3.74, 7.66, 47.0], [2.25, 3.4, 46.23], [2.25, 5.33, 45.8], [3.74, 6.36, 45.64], [3.74, 2.98, 45.11], [3.74, 7.28, 44.03], [3.74, 2.16, 43.47], [2.25, 3.28, 42.91], [2.25, 7.58, 41.83], [2.25, 4.2, 41.31], [3.74, 5.23, 41.14], [3.74, 7.16, 40.71], [2.25, 2.9, 39.94], [2.25, 6.96, 39.36], [3.74, 2.71, 38.59], [3.74, 4.63, 38.16], [2.25, 5.67, 38.0], [2.23, 2.34, 37.43], [2.22, 6.63, 36.44], [5.27, 1.47, 35.83], [3.66, 2.46, 35.15], [3.75, 6.37, 34.4], [3.55, 3.23, 33.47], [2.09, 4.36, 33.06], [2.18, 6.26, 33.51], [4.12, 1.67, 32.6], [2.25, 9.04, 54.58], [2.24, 10.55, 53.58], [2.25, 0.06, 53.88], [0.75, 1.22, 53.7], [0.75, 10.42, 52.51], [2.24, 8.13, 51.86], [0.75, 9.13, 51.11], [2.24, 10.17, 50.48], [0.75, 8.28, 49.47], [2.25, 11.13, 48.95], [0.75, 12.16, 48.78], [2.25, 7.85, 48.35], [2.25, 9.83, 47.58], [2.25, 1.42, 47.0], [0.75, 9.64, 46.23], [0.75, 11.57, 45.8], [2.25, 0.13, 45.64], [2.25, 9.21, 45.11], [2.25, 1.04, 44.03], [2.25, 8.4, 43.47], [0.75, 9.51, 42.91], [0.75, 1.35, 41.83], [0.75, 10.43, 41.31], [2.25, 11.47, 41.14], [2.25, 0.92, 40.71], [0.75, 9.14, 39.94], [0.75, 0.73, 39.36], [2.25, 8.94, 38.59], [2.25, 10.87, 38.16], [0.75, 11.91, 38.0], [0.75, 8.6, 37.43], [0.75, 0.41, 36.48], [3.79, 7.68, 35.81], [2.33, 8.69, 35.15], [2.23, 0.13, 34.4], [2.43, 9.47, 33.47], [0.95, 10.56, 33.2], [0.74, 0.03, 33.14], [1.86, 7.91, 32.59], [0.75, 2.8, 54.58], [0.75, 4.31, 53.58], [0.75, 6.29, 53.88], [5.24, 7.46, 53.7], [5.24, 4.19, 52.51], [0.75, 1.9, 51.86], [5.24, 2.9, 51.11], [0.75, 3.94, 50.48], [5.24, 2.04, 49.47], [0.75, 4.89, 48.95], [5.24, 5.93, 48.78], [0.75, 1.62, 48.35], [0.75, 3.6, 47.58], [0.75, 7.66, 47.0], [5.24, 3.4, 46.23], [5.24, 5.33, 45.8], [0.75, 6.36, 45.64], [0.75, 2.98, 45.11], [0.75, 7.28, 44.03], [0.75, 2.16, 43.47], [5.24, 3.28, 42.91], [5.24, 7.58, 41.83], [5.24, 4.2, 41.31], [0.75, 5.23, 41.14], [0.75, 7.16, 40.71], [5.24, 2.9, 39.94], [5.24, 6.96, 39.36], [0.75, 2.71, 38.59], [0.75, 4.63, 38.16], [5.24, 5.67, 38.0], [5.23, 2.36, 37.43], [5.23, 6.64, 36.48], [2.19, 1.44, 35.81], [0.68, 2.43, 35.01], [0.63, 6.42, 34.4], [0.5, 3.18, 32.93], [5.03, 4.32, 33.2], [5.25, 6.27, 33.14], [1.37, 1.65, 32.5], [5.24, 9.04, 54.58], [5.24, 10.55, 53.58], [5.24, 0.06, 53.88], [3.74, 1.22, 53.7], [3.74, 10.42, 52.51], [5.24, 8.13, 51.86], [3.74, 9.13, 51.11], [5.24, 10.17, 50.48], [3.74, 8.28, 49.47], [5.24, 11.13, 48.95], [3.74, 12.16, 48.78], [5.24, 7.85, 48.35], [5.24, 9.83, 47.58], [5.24, 1.42, 47.0], [3.74, 9.64, 46.23], [3.74, 11.57, 45.8], [5.24, 0.13, 45.64], [5.24, 9.21, 45.11], [5.24, 1.04, 44.03], [5.24, 8.4, 43.47], [3.74, 9.51, 42.91], [3.74, 1.35, 41.83], [3.74, 10.43, 41.31], [5.24, 11.47, 41.14], [5.24, 0.92, 40.71], [3.74, 9.14, 39.94], [3.74, 0.73, 39.36], [5.24, 8.94, 38.59], [5.24, 10.87, 38.16], [3.74, 11.91, 38.0], [3.75, 8.58, 37.43], [3.76, 0.4, 36.44], [0.72, 7.7, 35.83], [5.3, 8.67, 35.01], [5.36, 0.18, 34.4], [5.49, 9.41, 32.94], [3.9, 10.59, 33.06], [3.81, 0.02, 33.51], [4.61, 7.89, 32.5]], "relaxed_positions_A": [[4.64, 4.68, 6.86], [1.34, 4.68, 6.87], [5.98, 12.47, 7.07], [5.98, 3.12, 7.07], [1.32, 1.56, 6.93], [4.66, 1.56, 6.93], [2.99, 4.67, 8.04], [5.98, 0.1, 9.08], [5.98, 3.01, 9.08], [1.52, 1.56, 9.07], [4.45, 1.56, 9.07], [2.99, 3.03, 9.2], [2.99, 0.08, 9.2], [5.98, 4.68, 10.11], [1.6, 1.56, 11.24], [4.38, 1.56, 11.24], [2.99, 3.12, 11.25], [2.99, 12.47, 11.25], [4.38, 4.68, 11.29], [1.6, 4.68, 11.29], [0.0, 1.56, 12.47], [2.99, 3.22, 13.29], [2.99, 6.13, 13.29], [4.49, 4.68, 13.41], [1.5, 4.68, 13.41], [0.0, 6.13, 13.54], [0.0, 3.22, 13.54], [2.99, 1.56, 14.36], [4.59, 4.68, 15.57], [1.4, 4.68, 15.57], [0.0, 0.0, 15.58], [0.0, 3.12, 15.58], [1.4, 1.56, 15.58], [4.59, 1.56, 15.58], [2.99, 4.68, 16.8], [0.0, 0.11, 17.62], [0.0, 3.01, 17.62], [1.5, 1.56, 17.74], [4.49, 1.56, 17.74], [2.99, 3.01, 17.87], [2.99, 0.11, 17.87], [0.0, 4.68, 18.69], [1.59, 1.56, 19.9], [4.39, 1.56, 19.9], [2.99, 3.12, 19.91], [2.99, 0.0, 19.91], [4.39, 4.68, 19.91], [1.59, 4.68, 19.91], [0.0, 1.56, 21.13], [2.99, 3.22, 21.95], [2.99, 6.13, 21.95], [4.49, 4.68, 22.07], [1.5, 4.68, 22.07], [0.0, 6.13, 22.2], [0.0, 3.22, 22.2], [2.99, 1.56, 23.02], [4.59, 4.68, 24.23], [1.4, 4.68, 24.23], [0.0, 0.0, 24.24], [0.0, 3.12, 24.24], [1.4, 1.56, 24.24], [4.59, 1.56, 24.24], [2.99, 4.68, 25.46], [5.98, 0.11, 26.27], [0.01, 3.0, 26.27], [1.48, 1.56, 26.42], [4.51, 1.55, 26.42], [3.0, 2.99, 26.51], [2.99, 0.12, 26.51], [0.03, 4.68, 27.32], [1.6, 1.56, 28.64], [4.39, 1.53, 28.65], [3.01, 3.13, 28.52], [2.96, 12.46, 28.54], [4.43, 4.68, 28.51], [1.61, 4.7, 28.53], [5.93, 1.51, 30.13], [3.06, 3.36, 30.51], [3.09, 6.02, 30.58], [4.69, 4.62, 30.65], [1.5, 4.73, 30.72], [0.04, 6.06, 31.24], [0.12, 3.28, 30.94], [2.78, 1.6, 31.19], [4.64, 10.91, 6.86], [1.34, 10.91, 6.87], [5.98, 6.23, 7.07], [5.98, 9.36, 7.07], [1.32, 7.79, 6.93], [4.66, 7.79, 6.93], [2.99, 10.91, 8.04], [5.98, 6.34, 9.08], [5.98, 9.25, 9.08], [1.52, 7.79, 9.07], [4.45, 7.79, 9.07], [2.99, 9.27, 9.2], [2.99, 6.32, 9.2], [5.98, 10.91, 10.11], [1.6, 7.79, 11.24], [4.38, 7.79, 11.24], [2.99, 9.35, 11.25], [2.99, 6.24, 11.25], [4.38, 10.91, 11.29], [1.6, 10.91, 11.29], [0.0, 7.79, 12.47], [2.99, 9.46, 13.29], [2.99, 12.37, 13.29], [4.49, 10.91, 13.41], [1.5, 10.91, 13.41], [0.0, 12.37, 13.54], [0.0, 9.46, 13.54], [2.99, 7.79, 14.36], [4.59, 10.91, 15.57], [1.4, 10.91, 15.57], [0.0, 6.24, 15.58], [0.0, 9.35, 15.58], [1.4, 7.79, 15.58], [4.59, 7.79, 15.58], [2.99, 10.91, 16.8], [0.0, 6.34, 17.62], [0.0, 9.25, 17.62], [1.5, 7.79, 17.74], [4.49, 7.79, 17.74], [2.99, 9.25, 17.87], [2.99, 6.34, 17.87], [0.0, 10.91, 18.69], [1.59, 7.79, 19.9], [4.39, 7.79, 19.9], [2.99, 9.35, 19.91], [2.99, 6.24, 19.91], [4.39, 10.91, 19.91], [1.59, 10.91, 19.91], [0.0, 7.79, 21.13], [2.99, 9.46, 21.95], [2.99, 12.37, 21.95], [4.49, 10.91, 22.07], [1.5, 10.91, 22.07], [0.0, 12.37, 22.2], [0.0, 9.46, 22.2], [2.99, 7.79, 23.02], [4.59, 10.91, 24.23], [1.4, 10.91, 24.23], [0.0, 6.24, 24.24], [0.0, 9.35, 24.24], [1.4, 7.79, 24.24], [4.59, 7.79, 24.24], [2.99, 10.91, 25.46], [0.0, 6.35, 26.27], [5.98, 9.24, 26.27], [1.48, 7.78, 26.43], [4.5, 7.79, 26.42], [2.98, 9.23, 26.51], [3.0, 6.36, 26.51], [5.95, 10.91, 27.32], [1.59, 7.77, 28.65], [4.39, 7.8, 28.64], [2.98, 9.36, 28.52], [3.02, 6.23, 28.54], [4.37, 10.93, 28.53], [1.55, 10.92, 28.51], [0.05, 7.75, 30.13], [2.92, 9.59, 30.51], [2.9, 12.26, 30.58], [4.49, 10.96, 30.72], [1.3, 10.86, 30.65], [5.94, 12.3, 31.24], [5.87, 9.52, 30.94], [3.2, 7.83, 31.19], [3.74, 2.8, 54.57], [3.74, 4.32, 53.57], [3.74, 6.29, 53.87], [2.24, 7.46, 53.69], [2.24, 4.19, 52.51], [3.74, 1.9, 51.85], [2.24, 2.9, 51.1], [3.74, 3.94, 50.47], [2.25, 2.05, 49.46], [3.74, 4.89, 48.94], [2.25, 5.93, 48.77], [3.74, 1.62, 48.34], [3.74, 3.6, 47.57], [3.74, 7.66, 46.99], [2.25, 3.4, 46.22], [2.24, 5.33, 45.8], [3.74, 6.37, 45.63], [3.74, 2.98, 45.1], [3.74, 7.28, 44.02], [3.74, 2.16, 43.46], [2.24, 3.28, 42.9], [2.25, 7.59, 41.82], [2.25, 4.2, 41.3], [3.74, 5.23, 41.13], [3.74, 7.16, 40.7], [2.24, 2.91, 39.93], [2.25, 6.96, 39.35], [3.74, 2.71, 38.58], [3.74, 4.64, 38.16], [2.24, 5.67, 37.99], [2.23, 2.35, 37.42], [2.22, 6.64, 36.44], [5.26, 1.47, 35.83], [3.66, 2.46, 35.15], [3.74, 6.37, 34.4], [3.55, 3.24, 33.47], [2.08, 4.36, 33.05], [2.17, 6.25, 33.5], [4.13, 1.67, 32.6], [2.25, 9.04, 54.57], [2.24, 10.55, 53.57], [2.24, 0.06, 53.87], [0.75, 1.23, 53.69], [0.75, 10.43, 52.51], [2.24, 8.13, 51.85], [0.75, 9.14, 51.1], [2.24, 10.17, 50.47], [0.75, 8.28, 49.46], [2.25, 11.13, 48.94], [0.75, 12.16, 48.77], [2.25, 7.86, 48.34], [2.24, 9.84, 47.57], [2.25, 1.42, 46.99], [0.75, 9.64, 46.22], [0.75, 11.57, 45.8], [2.24, 0.13, 45.63], [2.25, 9.22, 45.1], [2.24, 1.05, 44.02], [2.24, 8.4, 43.46], [0.75, 9.52, 42.9], [0.75, 1.35, 41.82], [0.75, 10.43, 41.3], [2.25, 11.47, 41.13], [2.25, 0.92, 40.7], [0.75, 9.14, 39.93], [0.75, 0.73, 39.35], [2.25, 8.94, 38.58], [2.24, 10.87, 38.16], [0.75, 11.91, 37.99], [0.75, 8.61, 37.42], [0.75, 0.42, 36.47], [3.79, 7.68, 35.81], [2.33, 8.7, 35.15], [2.24, 0.14, 34.4], [2.44, 9.47, 33.47], [0.96, 10.56, 33.19], [0.74, 0.03, 33.15], [1.86, 7.91, 32.6], [0.75, 2.8, 54.57], [0.75, 4.32, 53.57], [0.75, 6.29, 53.87], [5.24, 7.46, 53.69], [5.24, 4.19, 52.51], [0.75, 1.9, 51.85], [5.24, 2.9, 51.1], [0.75, 3.94, 50.47], [5.24, 2.05, 49.46], [0.75, 4.89, 48.94], [5.24, 5.93, 48.77], [0.75, 1.62, 48.34], [0.75, 3.6, 47.57], [0.75, 7.66, 46.99], [5.24, 3.4, 46.22], [5.24, 5.33, 45.8], [0.75, 6.37, 45.63], [0.75, 2.98, 45.1], [0.75, 7.28, 44.02], [0.75, 2.16, 43.46], [5.24, 3.28, 42.9], [5.24, 7.59, 41.82], [5.24, 4.2, 41.3], [0.75, 5.23, 41.13], [0.75, 7.16, 40.7], [5.24, 2.91, 39.93], [5.24, 6.96, 39.35], [0.75, 2.71, 38.58], [0.75, 4.64, 38.16], [5.24, 5.67, 37.99], [5.23, 2.37, 37.42], [5.23, 6.65, 36.47], [2.19, 1.45, 35.81], [0.68, 2.44, 35.0], [0.63, 6.42, 34.4], [0.5, 3.17, 32.95], [5.03, 4.32, 33.19], [5.24, 6.26, 33.15], [1.37, 1.65, 32.5], [5.24, 9.04, 54.57], [5.24, 10.55, 53.57], [5.24, 0.06, 53.87], [3.74, 1.23, 53.69], [3.74, 10.43, 52.51], [5.24, 8.13, 51.85], [3.74, 9.14, 51.1], [5.24, 10.17, 50.47], [3.74, 8.28, 49.46], [5.24, 11.13, 48.94], [3.74, 12.16, 48.77], [5.24, 7.86, 48.34], [5.24, 9.84, 47.57], [5.24, 1.42, 46.99], [3.74, 9.64, 46.22], [3.74, 11.57, 45.8], [5.24, 0.13, 45.63], [5.24, 9.22, 45.1], [5.24, 1.05, 44.02], [5.24, 8.4, 43.46], [3.74, 9.52, 42.9], [3.74, 1.35, 41.82], [3.74, 10.43, 41.3], [5.24, 11.47, 41.13], [5.24, 0.92, 40.7], [3.74, 9.14, 39.93], [3.74, 0.73, 39.35], [5.24, 8.94, 38.58], [5.24, 10.87, 38.16], [3.74, 11.91, 37.99], [3.75, 8.59, 37.42], [3.76, 0.4, 36.44], [0.72, 7.71, 35.83], [5.31, 8.67, 35.0], [5.36, 0.18, 34.4], [5.49, 9.41, 32.95], [3.9, 10.59, 33.05], [3.81, 0.02, 33.5], [4.62, 7.88, 32.5]], "largest_force_eV_per_A": 0.073}, "notes_on_the_results": {"warnings": ["Alone, the slab of Zn₂SnO₄ has rearranged, moving an atom of Zn by 2.3 Å. Its bare levels are that slab's, and the work is measured against it.", "The method joins the film to the table's slab again only where under 0.5 J/m² of work is left, so this joined cell is the search's own, and may not be the lowest. A lower one would have a higher work, and could have another line-up and dipole.", "The comparison with measurements had each search's own bare slabs and joined cell, so it doesn't test a work that is found this way."]}, "run_times": ["structure search with the learned potential PET-MAD and D3 (324 atoms): 1,040 s on 16 vCPUs (AMD EPYC).", "r²SCAN+rVV10 potentials and edges of a bulk crystal in our DFT code, 2 runs (13 to 14 atoms): 10 s each on 16 vCPUs (AMD EPYC, Intel Xeon).", "HSE06 band edges of a bulk crystal in our DFT code, 2 runs (13 to 14 atoms): 13 to 15 s each on 16 vCPUs (AMD EPYC, Intel Xeon).", "r²SCAN+rVV10 relaxation of a slab in our DFT code, 2 runs (324 atoms): 627 to 870 s each on 60 vCPUs (Intel Xeon).", "r²SCAN+rVV10 single point of a slab in our DFT code, 2 runs (324 atoms): 213 to 218 s each on 60 vCPUs (AMD EPYC, Intel Xeon).", "r²SCAN+rVV10 relaxation of a slab in our DFT code, 3 runs (156 to 168 atoms): 239 to 452 s each on 16 vCPUs (Intel Xeon).", "r²SCAN+rVV10 single point of a slab in our DFT code, 3 runs (156 to 168 atoms): 111 to 120 s each on 16 vCPUs (Intel Xeon).", "r²SCAN+rVV10 single point of the table's slab in our DFT code (168 atoms): 182 s on 16 vCPUs (Intel Xeon).", "HSE06 band edges of Zn₂SnO₄, at listed points and over the zone, in our DFT code (14 atoms): 13 s on 16 vCPUs (Intel Xeon).", "HSE06 band edges of Ga₄GeO₈, at listed points and over the zone, in our DFT code (13 atoms): 13 s on 16 vCPUs (AMD EPYC)."]}